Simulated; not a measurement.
{"formula": "Ba5Pd2Au", "space_group": "I4/mcm", "property": "plasma frequency and Fermi velocity", "method": {"name": "r²SCAN", "program": "The DFT code and BoltzTraP2 26.3.1", "known_error": "In our tests on 28 metals, its plasma frequencies missed the measured ones by 13% in the median and were mostly too high, most of all in the magnets Fe and FeSn, at 1.7 and 2.6 times the measured."}, "notes": ["BoltzTraP2 interpolated the bands from 1590 irreducible k-points. The sums over the Fermi surface are at 300 K, without spin–orbit coupling. The plasma frequency is Drude's, unscreened. All electrons are taken to have one mean free path λ, which isn't calculated. Correlations that make electrons heavier are left out."], "values": {"plasma_frequency_eV": 1.79, "rms_fermi_velocity_1e5_m_per_s": 2.74, "resistivity_times_mean_free_path_1e-16_ohm_m2": 45.2, "lowest_plasma_frequency_eV": 1.56, "highest_plasma_frequency_eV": 2.17, "resistivity_times_mean_free_path_along_best_axis_1e-16_ohm_m2": 30.4, "resistivity_times_mean_free_path_along_worst_axis_1e-16_ohm_m2": 59.6}, "structure": {"cell": {"a": 8.49, "c": 16.064}, "sites": [["Ba", "4c", 0, 0, 0], ["Ba", "16l", 0.1737, 0.6737, 0.1378], ["Pd", "8h", 0.3816, 0.8816, 0], ["Au", "4a", 0, 0, 0.25]], "relaxed_in": "r²SCAN", "starting_structure": "a guess, made by putting other elements into another crystal's structure, and relaxing or resizing it with learned potentials"}, "ground_state": {"method": "r²SCAN", "program": "dft", "energy_above_hull_meV_per_atom": 26, "magnetic_order": "none"}, "notes_on_the_results": {"notes": ["The plasma frequency is 1.56 eV in the ab plane and 2.17 along c, with a root mean square of 1.79. On their own k-mesh, these sums have 0.59 states per eV and atom at the Fermi level.", "The resistivity times λ is 59.6 × 10⁻¹⁶ Ω m² in the ab plane and 30.4 along c, with a harmonic mean of 45.2."]}, "run_times": {"this_property": ["r²SCAN single point with band energies, 12 runs (16 atoms, 75 k-points): from 12 s (bands at 20 k-points) to 1.9 min (bands at 795 k-points) on 16 vCPUs, summing to 9.2 min.", "BoltzTraP2, band interpolation and Boltzmann transport, 6 runs (16 atoms, 8 bands): from 2 s (46 irreducible k-points) to 23 s (1,590 irreducible k-points) on 4 vCPUs (Intel Xeon), summing to 48 s.", "Together these used 2.5 vCPU-hours."]}}